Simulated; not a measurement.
{"material": "F-43m HfPdSn(110) on I4₁/amd HfSiO₄(101)", "family": "junctions of semiconductors and insulators", "design": {"substrate": "HfSiO4", "film": "HfPdSn", "fit": 1}, "method": "One abrupt interface between two stoichiometric slabs in vacuum, at 0 K, with the film strained to the substrate. Indices are on the axes of each space group's standard setting. Each crystal was relaxed beforehand in r²SCAN+rVV10 in VASP. The learned potential PET-MAD ranked its faces and endings, and with D3 chose the arrangement, and but for magnetic metals and some other magnets set the film's thinning and inner displacements and each slab's far face, which DFT holds as they are. r²SCAN+rVV10 in our DFT code (PAW, 480 eV, dipole correction) relaxed up to 6 Å on each side of the interface, and the same atoms of each slab alone, for up to three pairs of endings. The values are those of the pair with the highest work of separation less the cost of its two cuts, which is the potential's less what the bare slabs gain in DFT. Band edges are those of the unstrained bulk crystals in HSE06, plus any spin–orbit shift from r²SCAN in VASP, lined up by the atoms' potentials in each slab's middle, and followed to the interface along any field there.", "check_against_measurements": {"summary": "The valence offsets were compared with published measurements on 103 pairs, whatever face was measured, and the conduction offsets on 40, many of them derived from measured gaps. They were 0.91 and 0.93 eV off (root mean square). Half of the valence offsets were within 0.38 eV, but 19 missed by over 1 eV, and the worst by 3.9 eV. Sorted afterwards, those with a face that is said to be made neutral by a partly filled plane, or with a warning of a field, did no better than predicting no change, and those with a gap of over 6 eV were about 1.2 eV off. The work and the dipole are unchecked. About a fifth of the library was added after this comparison: most of its magnets, ordered alloys and semimetals, every crystal of over 24 atoms, and those with Pr, Nd or a noble gas.", "properties": {"valence offset": {"bar": "missed, with a mean error in a change of 0.92 eV, against a bar of 0.35 and 1.76 for predicting no change", "least_change_taken_as_resolved": "0.95 eV"}, "conduction offset": {"bar": "missed, with a mean error in a change of 0.70 eV, against a bar of 0.35 and 1.42 for predicting no change", "least_change_taken_as_resolved": "0.95 eV"}}}, "known_limit": "Our DFT code often warns that a k-mesh, which is shifted off Γ, lacks the crystal's symmetry. For 107 bulk crystals with that warning, the HSE06 gaps were within 0.1 eV of VASP's. Its effect on the slabs is untested.", "warnings": ["Nothing tests how far the two crystals would react in time, or whether this interface could be grown. Other faces, endings or oxygen contents can give very different values."], "caution": "Some of these results are doubtful; see the notes after them.", "substrate": {"formula": "HfSiO4", "space_group": "I4_1/amd", "lattice_lengths_A": [6.557, 6.557, 5.963], "face": "(101)", "cells_in_the_ending": 1, "outer_planes_before_relaxing": "Hf, O₃ at 0.4 Å, SiO at 1.1 Å, SiO at 2.2 Å", "on_the_relaxed_bare_face": "each element's outermost atom lies at a depth of 0.0 Å for O, 0.2 Å for Hf and 0.8 Å for Si", "hse06_gap_eV": 7.29, "r2scan_rvv10_gap_without_spin_orbit_coupling_eV": 6.06, "spin_orbit_coupling_included": true, "bare_ionisation_energy_eV": 7.26, "bare_electron_affinity_eV": -0.03}, "film": {"formula": "HfPdSn", "space_group": "F-43m", "lattice_lengths_A": [6.301, 6.301, 6.301], "face": "(110)", "cells_in_the_ending": 1, "outer_planes_before_relaxing": "HfPdSn, HfPdSn at 2.2 Å", "on_the_relaxed_bare_face": "each element's outermost atom lies at a depth of 0.0 Å for Sn, 0.2 Å for Hf and 0.3 Å for Pd", "note": "The lattice lengths are the unstrained crystal's, and the bare levels the strained film's.", "hse06_gap_eV": 0.58, "r2scan_rvv10_gap_without_spin_orbit_coupling_eV": 0.48, "spin_orbit_coupling_included": true, "bare_ionisation_energy_eV": 4.66, "bare_electron_affinity_eV": 4.08}, "fit": "2 cells of HfPdSn(110) on 2 of HfSiO₄(101), with [001] along [010], in 58.1 Å² and 180 atoms; the film is strained by +4.1% and −0.5% in the plane and −1.5% along its normal", "values": {"valence_offset_eV": 4.73, "conduction_offset_eV": -1.98, "work_of_separation_J_per_m2": 1.56, "shortest_distance_across_A": 2.13, "interface_dipole_eV": 2.13, "alignment": "straddling (type I), with the lower conduction edge in HfPdSn and the higher valence edge in HfPdSn"}, "standard_errors": {}, "definitions": {"valence_offset_eV": "The film's valence edge less the substrate's.", "conduction_offset_eV": "The film's conduction edge less the substrate's.", "work_of_separation_J_per_m2": "The energy to part the interface into two relaxed slabs, with the film still strained.", "shortest_distance_across_A": "The shortest distance between an atom of the substrate and one of the film.", "interface_dipole_eV": "How far joining raises the film's levels against the substrate's, from where a common vacuum level puts them."}, "search": ["the learned potential PET-MAD, with D3's dispersion, relaxed 32 placings, and has a work of separation of 1.67 J/m² for this one", "HfSiO₄ ends, before relaxing and in one cell of its face, in Hf, O₃ at 0.4 Å, SiO at 1.1 Å, SiO at 2.2 Å", "HfPdSn ends, before relaxing and in one cell of its face, in HfPdSn, HfPdSn at 2.2 Å"], "other_endings": [], "bonding": "shortest distance across 2.13 Å (Hf–O, the film's atom first); contacts within 1.17 times their covalent radii and 0.7 Å of both atoms' shortest: Hf–O 6.9 per nm² at 2.13–2.39 Å, Pd–Hf 3.4 per nm² at 2.71–2.96 Å, Sn–Hf 1.7 per nm² at 2.94 Å", "structure": {"cell_A": [[-3.9, 5.271, 0.0], [-7.125, -5.271, 0.0], [0.0, 0.0, 56.0]], "symbols": "Hf O O O O Si Si O O O O Hf Hf O O O O Si Si O O O O Hf Hf O O O O Si Si O O O O Hf Hf O O O O Si Si O O O O Hf Hf O O O O Si Si O O O O Hf Hf O O O O Si Si O O O O Hf Hf O O O O Si Si O O O O Hf Hf O O O O Si Si O O O O Hf Hf O O O O Si Si O O O O Hf Hf O O O O Si Si O O O O Hf Hf Pd Sn Hf Pd Sn Hf Pd Sn Hf Pd Sn Hf Pd Sn Hf Pd Sn Hf Pd Sn Hf Pd Sn Hf Pd Sn Hf Pd Sn Hf Pd Sn Hf Pd Sn Hf Pd Sn Hf Pd Sn Hf Pd Sn Hf Pd Sn Hf Pd Sn Hf Pd Sn Hf Pd Sn Hf Pd Sn", "substrate_atoms": 120, "positions_from_the_learned_potential_A": [[-8.14, -1.94, 6.69], [-9.51, -0.5, 6.52], [-7.16, -3.67, 6.52], [-2.64, 2.13, 6.98], [-6.58, -0.79, 7.34], [-5.23, 0.2, 7.26], [-2.56, 2.19, 8.56], [-8.35, -2.1, 8.7], [-5.11, 0.3, 8.94], [-3.82, 2.77, 9.37], [-2.38, 0.81, 9.37], [-6.82, -0.97, 9.65], [-4.12, 1.03, 10.73], [-7.16, -2.73, 11.08], [-8.61, -0.78, 11.08], [-5.86, -0.26, 11.34], [-2.65, 2.11, 11.83], [-8.47, -2.19, 11.85], [-5.72, -0.15, 12.95], [-4.41, 0.81, 12.97], [-8.34, -2.09, 13.46], [-1.51, 0.39, 13.75], [-3.97, 3.71, 13.75], [-2.96, 1.89, 14.06], [-7.33, -1.35, 15.16], [-3.27, 0.15, 15.47], [-4.71, 2.1, 15.47], [-1.96, 2.63, 15.75], [-5.88, -0.27, 16.24], [-4.58, 0.69, 16.26], [-8.94, -2.54, 17.37], [-7.64, -1.57, 17.38], [-4.44, 0.8, 17.88], [-3.12, 3.28, 18.16], [-1.68, 1.33, 18.16], [-6.19, -0.5, 18.47], [-3.43, 1.54, 19.57], [-6.5, -2.24, 19.88], [-7.94, -0.29, 19.88], [-5.18, 0.24, 20.16], [-1.98, 2.61, 20.65], [-7.8, -1.69, 20.67], [-5.04, 0.35, 21.78], [-3.74, 1.31, 21.8], [-7.7, -1.62, 22.34], [-0.83, 0.9, 22.58], [-3.28, 4.21, 22.57], [-2.34, 2.35, 22.81], [-6.62, -0.81, 23.93], [-2.53, 0.71, 24.33], [-3.91, 2.66, 24.35], [-7.95, -1.74, 25.29], [-5.16, 0.3, 25.02], [-3.83, 1.25, 25.14], [-8.19, -1.92, 26.86], [-7.06, -1.04, 27.71], [-3.68, 1.36, 26.77], [-9.66, -1.54, 27.5], [-8.2, -3.48, 27.37], [-5.34, 0.08, 27.2], [-6.52, 3.33, 6.69], [-3.99, -0.5, 6.52], [-5.54, 1.6, 6.52], [-8.15, 2.13, 6.98], [-1.06, -0.79, 7.34], [-10.75, 0.2, 7.26], [-4.17, -3.08, 8.56], [-2.84, -2.1, 8.7], [-6.72, -4.97, 8.94], [-5.44, -2.5, 9.37], [-7.89, 0.81, 9.37], [-1.31, -0.97, 9.65], [-5.74, -4.24, 10.73], [-5.55, 2.54, 11.08], [-3.1, -0.78, 11.08], [-0.35, -0.26, 11.34], [-8.17, 2.11, 11.83], [-2.96, -2.19, 11.85], [-4.11, 5.12, 12.95], [-6.03, -4.46, 12.97], [-2.82, -2.09, 13.46], [-7.02, 0.39, 13.75], [-5.58, -1.56, 13.75], [-4.58, -3.38, 14.06], [-1.82, -1.35, 15.16], [-8.78, 0.15, 15.47], [-6.33, -3.17, 15.47], [-3.57, -2.64, 15.75], [-4.27, 5.0, 16.24], [-6.19, -4.58, 16.26], [-3.43, -2.54, 17.37], [-2.13, -1.57, 17.38], [-6.05, -4.47, 17.88], [-4.74, -1.99, 18.16], [-7.19, 1.33, 18.16], [-0.68, -0.5, 18.47], [-5.04, -3.73, 19.57], [-4.88, 3.03, 19.88], [-2.43, -0.29, 19.88], [-6.8, -5.03, 20.16], [-7.49, 2.61, 20.65], [-2.29, -1.69, 20.67], [-6.66, -4.92, 21.78], [-5.35, -3.96, 21.8], [-2.14, -1.58, 22.29], [-6.34, 0.89, 22.56], [-4.89, -1.05, 22.57], [-7.79, 2.39, 22.88], [-5.06, 4.41, 23.99], [-8.08, 0.68, 24.29], [-5.62, -2.64, 24.33], [-6.71, 3.09, 24.58], [-6.82, -5.02, 25.0], [-9.39, 1.2, 25.11], [-6.67, 3.17, 26.23], [-1.46, -1.07, 26.23], [-9.33, 1.17, 26.72], [-4.12, -1.43, 26.76], [-6.38, 1.77, 26.96], [-10.99, 0.02, 27.16], [-10.52, 0.37, 49.2], [-4.21, 3.02, 49.21], [-8.55, -2.3, 49.48], [-6.79, -0.93, 47.16], [-7.61, -3.56, 47.09], [-4.86, -3.55, 47.11], [-6.63, -4.88, 44.92], [-7.77, 0.39, 44.92], [-8.58, -2.24, 44.92], [-3.23, 1.71, 42.72], [-7.6, -3.56, 42.72], [-4.85, -3.56, 42.72], [-6.63, -4.88, 40.53], [-7.77, 0.39, 40.52], [-8.58, -2.24, 40.52], [-6.8, -0.93, 38.33], [-7.6, -3.56, 38.33], [-1.29, -0.92, 38.33], [-6.63, -4.88, 36.13], [-4.21, 3.03, 36.13], [-8.58, -2.24, 36.13], [-6.8, -0.94, 33.94], [-7.61, -3.57, 33.94], [-4.85, -3.55, 33.95], [-10.5, 0.34, 31.77], [-7.77, 0.39, 31.8], [-8.64, -2.3, 31.69], [-6.73, -1.09, 29.78], [-7.48, -3.76, 29.67], [-4.75, -3.47, 29.59], [-6.95, 3.0, 49.2], [-7.78, 0.39, 49.21], [-4.98, 0.33, 49.48], [-3.23, 1.71, 47.16], [-4.04, -0.92, 47.09], [-1.3, -0.91, 47.11], [-3.07, -2.25, 44.92], [-4.21, 3.03, 44.92], [-5.02, 0.4, 44.92], [-6.8, -0.93, 42.72], [-4.04, -0.93, 42.72], [-1.29, -0.92, 42.72], [-3.07, -2.25, 40.53], [-4.21, 3.03, 40.52], [-5.02, 0.4, 40.52], [-3.23, 1.71, 38.33], [-4.04, -0.93, 38.33], [-4.85, -3.56, 38.33], [-3.07, -2.25, 36.13], [-7.77, 0.39, 36.13], [-5.02, 0.4, 36.13], [-3.23, 1.71, 33.95], [-4.04, -0.92, 33.96], [-1.28, -0.93, 33.95], [-3.04, -2.21, 31.75], [-4.18, 3.02, 31.76], [-5.0, 0.47, 31.79], [-3.02, 1.9, 28.74], [-4.1, -0.68, 29.61], [-5.26, 4.19, 29.58]], "relaxed_positions_A": [[-8.14, -1.94, 6.69], [-9.51, -0.5, 6.52], [-7.16, -3.67, 6.52], [-2.64, 2.13, 6.98], [-6.58, -0.79, 7.34], [-5.23, 0.2, 7.26], [-2.56, 2.19, 8.56], [-8.35, -2.1, 8.7], [-5.11, 0.3, 8.94], [-3.82, 2.77, 9.37], [-2.38, 0.81, 9.37], [-6.82, -0.97, 9.65], [-4.12, 1.03, 10.73], [-7.16, -2.73, 11.08], [-8.61, -0.78, 11.08], [-5.86, -0.26, 11.34], [-2.65, 2.11, 11.83], [-8.47, -2.19, 11.85], [-5.72, -0.15, 12.95], [-4.41, 0.81, 12.97], [-8.34, -2.09, 13.46], [-1.51, 0.39, 13.75], [-3.97, 3.71, 13.75], [-2.96, 1.89, 14.06], [-7.33, -1.35, 15.16], [-3.27, 0.15, 15.47], [-4.71, 2.1, 15.47], [-1.96, 2.63, 15.75], [-5.88, -0.27, 16.24], [-4.58, 0.69, 16.26], [-8.94, -2.54, 17.37], [-7.64, -1.57, 17.38], [-4.44, 0.8, 17.88], [-3.12, 3.28, 18.16], [-1.68, 1.33, 18.16], [-6.19, -0.5, 18.47], [-3.43, 1.54, 19.57], [-6.5, -2.24, 19.88], [-7.94, -0.29, 19.88], [-5.18, 0.24, 20.16], [-1.98, 2.61, 20.65], [-7.8, -1.69, 20.67], [-5.04, 0.35, 21.78], [-3.74, 1.31, 21.8], [-7.69, -1.62, 22.33], [-0.84, 0.9, 22.55], [-3.28, 4.2, 22.55], [-2.33, 2.35, 22.85], [-6.62, -0.81, 23.95], [-2.54, 0.7, 24.31], [-3.89, 2.66, 24.34], [-7.96, -1.75, 25.26], [-5.17, 0.31, 24.96], [-3.83, 1.24, 25.14], [-8.21, -1.92, 26.85], [-7.07, -1.05, 27.69], [-3.67, 1.34, 26.75], [-9.67, -1.53, 27.47], [-8.22, -3.48, 27.32], [-5.3, 0.05, 27.23], [-6.52, 3.33, 6.69], [-3.99, -0.5, 6.52], [-5.54, 1.6, 6.52], [-8.15, 2.13, 6.98], [-1.06, -0.79, 7.34], [-10.75, 0.2, 7.26], [-4.17, -3.08, 8.56], [-2.84, -2.1, 8.7], [-6.72, -4.97, 8.94], [-5.44, -2.5, 9.37], [-7.89, 0.81, 9.37], [-1.31, -0.97, 9.65], [-5.74, -4.24, 10.73], [-5.55, 2.54, 11.08], [-3.1, -0.78, 11.08], [-0.35, -0.26, 11.34], [-8.17, 2.11, 11.83], [-2.96, -2.19, 11.85], [-4.11, 5.12, 12.95], [-6.03, -4.46, 12.97], [-2.82, -2.09, 13.46], [-7.02, 0.39, 13.75], [-5.58, -1.56, 13.75], [-4.58, -3.38, 14.06], [-1.82, -1.35, 15.16], [-8.78, 0.15, 15.47], [-6.33, -3.17, 15.47], [-3.57, -2.64, 15.75], [-4.27, 5.0, 16.24], [-6.19, -4.58, 16.26], [-3.43, -2.54, 17.37], [-2.13, -1.57, 17.38], [-6.05, -4.47, 17.88], [-4.74, -1.99, 18.16], [-7.19, 1.33, 18.16], [-0.68, -0.5, 18.47], [-5.04, -3.73, 19.57], [-4.88, 3.03, 19.88], [-2.43, -0.29, 19.88], [-6.8, -5.03, 20.16], [-7.49, 2.61, 20.65], [-2.29, -1.69, 20.67], [-6.66, -4.92, 21.78], [-5.35, -3.96, 21.8], [-2.13, -1.58, 22.28], [-6.36, 0.89, 22.52], [-4.89, -1.06, 22.55], [-7.79, 2.39, 22.92], [-5.05, 4.41, 24.0], [-8.09, 0.68, 24.29], [-5.61, -2.64, 24.32], [-6.68, 3.06, 24.55], [-6.83, -5.01, 24.97], [-9.4, 1.2, 25.12], [-6.65, 3.15, 26.22], [-1.45, -1.07, 26.18], [-9.34, 1.16, 26.72], [-4.12, -1.44, 26.66], [-6.36, 1.76, 26.94], [-11.01, 0.01, 27.2], [-10.51, 0.39, 49.2], [-4.2, 3.05, 49.21], [-8.54, -2.28, 49.48], [-6.79, -0.91, 47.16], [-7.6, -3.53, 47.09], [-4.85, -3.52, 47.11], [-6.62, -4.86, 44.92], [-7.76, 0.42, 44.92], [-8.57, -2.22, 44.92], [-3.23, 1.73, 42.72], [-7.59, -3.54, 42.72], [-4.84, -3.53, 42.72], [-6.62, -4.86, 40.53], [-7.76, 0.42, 40.53], [-8.57, -2.22, 40.53], [-6.79, -0.9, 38.33], [-7.59, -3.54, 38.33], [-1.28, -0.9, 38.33], [-6.62, -4.86, 36.14], [-4.2, 3.05, 36.13], [-8.57, -2.22, 36.13], [-6.78, -0.91, 33.92], [-7.6, -3.53, 33.94], [-4.85, -3.52, 33.96], [-10.49, 0.4, 31.76], [-7.77, 0.42, 31.76], [-8.66, -2.28, 31.71], [-6.76, -1.06, 29.79], [-7.5, -3.68, 29.67], [-4.8, -3.36, 29.64], [-6.94, 3.03, 49.2], [-7.77, 0.41, 49.21], [-4.97, 0.36, 49.48], [-3.22, 1.73, 47.16], [-4.03, -0.9, 47.09], [-1.29, -0.89, 47.11], [-3.06, -2.22, 44.92], [-4.2, 3.05, 44.92], [-5.01, 0.42, 44.92], [-6.79, -0.9, 42.72], [-4.03, -0.9, 42.72], [-1.28, -0.9, 42.72], [-3.06, -2.22, 40.53], [-4.2, 3.05, 40.53], [-5.01, 0.42, 40.53], [-3.23, 1.73, 38.33], [-4.03, -0.9, 38.33], [-4.84, -3.53, 38.33], [-3.06, -2.22, 36.14], [-7.76, 0.42, 36.13], [-5.01, 0.42, 36.13], [-3.23, 1.73, 33.94], [-4.03, -0.9, 33.96], [-1.28, -0.89, 33.95], [-3.04, -2.2, 31.76], [-4.2, 3.07, 31.76], [-4.98, 0.5, 31.77], [-3.01, 1.84, 28.76], [-4.12, -0.66, 29.57], [-5.28, 4.24, 29.58]], "largest_force_eV_per_A": 0.076}, "notes_on_the_results": {"warnings": ["Alone, the slab of HfPdSn has states deep in its gap, as a face that isn't fully reconstructed does. Its bare levels, the dipole and the work may therefore be far from a real surface's, and so may the line-up where the crystals hardly bond.", "The joined cell has rearranged, moving an atom of O in HfSiO₄ by 1.5 Å, and another search could end elsewhere."]}, "run_times": ["structure search with the learned potential PET-MAD and D3 (180 atoms): 473 s on 16 vCPUs (AMD EPYC).", "r²SCAN+rVV10 potentials and edges of a bulk crystal in our DFT code, 2 runs (3 to 12 atoms): 7 to 12 s each on 16 vCPUs (AMD EPYC, Intel Xeon).", "HSE06 band edges of a bulk crystal in our DFT code, 2 runs (3 to 12 atoms): 8 to 29 s each on 16 vCPUs (AMD EPYC, Intel Xeon).", "r²SCAN+rVV10 relaxation of a slab in our DFT code, 3 runs (60 to 180 atoms): 158 to 2,035 s each on 16 vCPUs (Intel Xeon).", "r²SCAN+rVV10 single point of a slab in our DFT code, 3 runs (60 to 180 atoms): 113 to 695 s each on 16 vCPUs (Intel Xeon)."]}